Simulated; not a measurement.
{"formula": "PtAu3", "space_group": "I4/mmm", "property": "orbital make-up of the electronic states", "method": {"name": "r²SCAN, with Löwdin's projections of the states", "program": "our DFT code", "known_error": "In our tests on 61 crystals, our DFT code and VASP agreed within 0.05 eV on a centre and 1 point on a share nine times in ten, but another choice of orbitals often changes a share by 10 to 60% of itself, and typically moves a centre by 0.1 eV, or by 0.3 for an early metal's d and 0.7 for a metal's p."}, "notes": ["Our DFT code projects the states on free atoms' orbitals, made orthogonal by Löwdin's method, and our own script averages over energy, so counts and shares are approximate.", "A shell's centre is the mean energy of the middle 80% of its filled states, over all its element's atoms, and its marks are the means around their 10% and 90% points. Its count includes its share of the bonds, so a formally empty shell has one too.", "Energies are from the Fermi level, and states are counted down to −12 eV. A shell may have gaps between its marks, so its centre is a mean and needn't be a level. Weight in a distant band can pull a mark far out, and the centre too.", "Densities of states are of both spins, and are converged to about 5%, except beside narrow peaks and in dips. Those at the Fermi level are averaged over about 0.1 eV, so beside a steep edge they take in its tail.", "These states are calculated without spin–orbit coupling, which would split Au 5d and Pt 5d."], "caution": "Some of these results are doubtful; see the notes after them.", "structure": {"cell": {"a": 4.165, "c": 7.798}, "sites": [["Pt", "2a", 0, 0, 0], ["Au", "2b", 0, 0, 0.5], ["Au", "4d", 0, 0.5, 0.25]], "relaxed_in": "r²SCAN", "starting_structure": "a guess, made by putting other elements into another crystal's structure, and relaxing or resizing it with learned potentials"}, "values": {"filled_shells": {"Pt 5d": {"electrons_per_atom": 9.2, "centre_eV": -2.3, "lower_mark_eV": -5.4, "upper_mark_eV": -0.7}, "Au 5d": {"electrons_per_atom": 9.7, "centre_eV": -4.15, "lower_mark_eV": -6.2, "upper_mark_eV": -1.7}}, "states_at_the_fermi_level_per_eV_per_atom": 0.28, "mean_states_per_eV_per_atom_in_ranges_from_the_fermi_level": {"−1.5 to 0 eV": 1.08, "−0.3 to 0 eV": 0.33, "0 to 0.3 eV": 0.26, "0 to 1.5 eV": 0.27}, "shares_at_the_fermi_level_percent": {"Pt 5d": 30, "Au 5d": 26, "the rest": 44}, "states_at_the_fermi_level_per_eV_per_atom_of_its_element": {"Pt 5d": 0.33, "Au 5d": 0.097}}, "ground_state": {"method": "r²SCAN", "program": "our DFT code", "energy_above_hull_meV_per_atom": 28, "magnetic_order": "none"}, "notes_on_the_results": {"notes": ["Within 1.5 eV of the Fermi level the density of states, per eV and atom and averaged over about 0.1 eV, is highest (1.91) at −0.90 eV. Within 1.5 eV of the Fermi level it is lowest (0.24) at +0.50 eV.", "The rest of the states lies in shells that aren't named, such as most elements' outer s, or in no orbital, as between the atoms. At the Fermi level it is so large that the named shells are a poor description. Most metals' empty p shells aren't projected on, so their neighbours' counts and shares take in part of that weight."]}, "run_times": {"this_property": ["Our DFT code, r²SCAN single point with density of states (4 atoms, 10×10×10 k-mesh, 18×18×18 k-mesh for the density of states): 53 s on 4 vCPUs (Intel Xeon)."]}}